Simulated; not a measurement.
{"property": "local vibrational modes of a defect", "host": "Hf₀.₅Zr₀.₅O₂ in hafnia's polar orthorhombic form, with Hf and Zr in alternate (001) planes", "formula": "HfZrO4", "defect": "F on a site of O paired with an interstitial H", "symbol": "F_O–H_i", "charge": "0", "space_group_of_the_host": "Pc", "series": ["Local modes of an interstitial H paired with another defect, in Hf₀.₅Zr₀.₅O₂ in hafnia's polar orthorhombic form, with Hf and Zr in alternate (001) planes", "Local modes of F_O–H_i in Hf₀.₅Zr₀.₅O₂ in hafnia's polar orthorhombic form, with Hf and Zr in alternate (001) planes, by charge", "Local modes of F_O–H_i(0) across hosts"], "method": "Every value is calculated by DFT, and not measured, in the plane-wave PAW program VASP 6.6.1, and is in the meta-GGA r²SCAN unless it's under another method's name. The cell has 144 sites, on the lattice of r²SCAN in our DFT code, with one mean-value k-point, a cutoff of 500 eV and the PAW files F_GW_new, H_GW, Hf_sv_GW, O_GW_new and Zr_sv_GW. Each run began with a rough one in PBEsol. The form and spin that it starts from were the lowest at this charge in HSE06, in a search of many sites, shapes and spins in our DFT code, on an earlier build, in which this charge is stable for some Fermi levels. That leaves out states whose carrier spreads into the host's bands. Such a search misses a lower form in about 4% of cases. r²SCAN relaxed that start, and moved each light atom (H#1 and F#2) by ±0.02 Å along three axes. The other force constants began as the perfect supercell's in r²SCAN, with guessed springs for new bonds. Those that a local mode needs were then calculated, by further moves along it, until at least 95% of it lay along calculated moves. That analysis is by our own code. To compare methods, r²SCAN, the screened hybrid HSE06 and the GGAs PBEsol and RPBE were each set to relax the defect in a cell of 96 sites with one k-point, and to move it there along the highest of those modes, up to three (only the highest of a degenerate set), allowing for a small change in their shape. All keep that one lattice. Each method's own would change its values. There is no dispersion term, spin–orbit coupling, temperature or zero-point expansion of the lattice.", "lab_check": "For modes of H, r²SCAN passed a check against 43 measured lines, mostly stretches, in Si, Ge, III–V and II–VI compounds and oxides. Taking the anharmonic fundamental where one is given, it was 3.3% off on average and 12% at worst, and its changes between defects in one host were 15% off, with the right sign in all 61 that were over 3%. Ten of those stretches have only a harmonic value, which was 5% too high on average. With the same anharmonic shifts, HSE06 was about 4% off (mostly too high), PBEsol 6% (mostly too low) and RPBE 3%. For modes of heavier atoms, r²SCAN passed a check against 45 measured lines in semiconductors, with none in an oxide. It found no mode for one. Its harmonic values of the rest were 2.0% off on average and 9% at worst, and its changes between defects in one host were 8% off, with the right sign in 269 of the 270 that were over 3%. HSE06 was about 2% off, and PBEsol and RPBE 3 to 4% too low. Over both H and heavier atoms, 45 isotope shifts were 4.6% off. Most of the measured lines were read in abstracts, reviews and tables, and no mode in a gap of the host's bands was among them.", "known_error": "Most defects' modes in such crystals differ by under 3% between this cell and a smaller one. But among those for which the smaller was given up, as here, they differed by up to 15%, and no cell larger than this one was tried. Harder PAW files at 950 eV changed 115 defects' modes by 0.5% on average and 7% at most. Moving every atom changed three defects' by at most 0.2%. A mode near a band's edge can count as local in one cell and not in another, and one can be missed if it's weakly localised, above all in a gap, or if it lies mostly on a displaced neighbour. Under 1,000 cm⁻¹ HSE06's values, which come from its forces, are now and then rough. ", "definitions": "A local mode here lies outside the perfect crystal's phonon bands (over 1% above their top, or in a gap and 2.5% clear of them), and has at least 30% of its kinetic energy on the light atoms and their neighbours. The defect's other atoms may have modes of their own, which are given apart, and only where they were calculated and lie over 2% above the bands. The point group is that of the atoms within about 3 Å of the defect, to 0.05 Å. Modes that it makes degenerate are given as one, at their mean, since the cell's shape and its k-points can split them, and can lower the point group too. Wavenumbers are harmonic unless they're called anharmonic, and are for each element's commonest isotope. Whether a mode shows in infrared absorption or Raman scattering isn't calculated. A light atom's force constants and own wavenumbers are with every other atom held, along its three principal axes, and aren't lines of a spectrum. Its quartiles are those of the wavenumbers among which its kinetic energy along that axis is shared once all atoms move. Inside the host's bands these are rough, since they rest mostly on the perfect crystal's force constants, and are no sharp lines. A small v is a vacancy.", "notes": ["A smaller cell, of 96 sites, was tried first and given up. A light atom's bond came out 1.1% off the search's.", "PBEsol has no values, as by our test it relaxed to another structure, or put the unpaired electrons elsewhere."], "structure_in_r²SCAN": {"shape": "One H lies between the sites, with 1 Hf at 1.97 Å, 1 F at 2.05 Å, 1 Zr at 2.06 Å and 3 O at 2.20 to 2.35 Å. One F lies 0.61 Å from a 3-fold site of O, with 1 H at 2.05 Å, 2 Hf at 2.13 to 2.74 Å, 2 Zr at 2.15 to 2.53 Å and 6 O at 2.46 to 2.72 Å. Those two atoms are 2.05 Å apart.", "point_group": "C1", "atoms_Å": {"H#1": "0.000 0.000 0.000", "F#2": "0.321 1.077 -1.717", "Hf#3": "-0.233 -0.279 1.933", "Zr#4": "2.002 -0.282 -0.393", "Hf#5": "-0.293 -0.325 -3.200", "Zr#6": "-0.657 2.502 -0.433", "O#7": "0.883 -1.841 0.820", "O#8": "1.575 0.695 1.459", "O#9": "-1.160 1.494 1.395", "O#10": "-1.867 -1.287 0.760", "O#11": "1.462 0.742 -3.868", "O#12": "0.985 3.480 -1.765", "O#13": "0.950 -1.497 -1.803", "O#14": "2.807 1.423 -1.182", "O#15": "-1.196 1.392 -3.821", "Hf#16": "2.325 2.408 -3.034"}, "largest_force_left_eV/Å": 0.006}, "electrons_in_r²SCAN": {"net_spin_μB": 0, "least_gap_within_one_spin_at_the_k_point_eV": 3.93, "energies_of_other_net_spins_above_it_unrelaxed_with_96_sites_and_one_k_point_eV": {"2 μB": 4.13}}, "top_of_the_host's_phonon_bands_in_r²SCAN": "784 cm⁻¹, from the force constants of a perfect cell of 144 sites. Those lack the long-range field of the longest longitudinal optical waves, which may lie higher, or in a gap. Without that field a gap among the optical bands can also close, and a mode in it then isn't listed.", "local_modes": [{"r²SCAN_wavenumber_cm⁻¹": 1559, "degeneracy": 1, "lies": "99% above the host's phonon bands", "shares_of_its_kinetic_energy": {"H#1": 0.98}, "moves_for_a_longest_of_1": {"H#1": "-0.05 -0.32 0.95"}, "changes_of_bonds_with_those_moves": {"H#1–Hf#3": -0.98, "H#1–F#2": 0.99, "H#1–Zr#4": 0.19, "H#1–O#7": -0.61, "H#1–O#8": -0.48, "H#1–O#9": -0.39, "H#1–O#10": -0.52}, "isotopes_in_r²SCAN": [{"change": "D in place of H at H#1", "wavenumber_cm⁻¹": 1113, "shift_cm⁻¹": -445.8, "ratio_of_H's_to_D's": 1.4}], "by_method_with_96_sites_and_one_k_point_cm⁻¹": {"r²SCAN": 1557, "HSE06": 1542, "RPBE": 1559}, "methods'_range_as_%_of_their_mean": 1.1}, {"r²SCAN_wavenumber_cm⁻¹": 1218, "degeneracy": 1, "lies": "55% above the host's phonon bands", "shares_of_its_kinetic_energy": {"H#1": 0.95}, "moves_for_a_longest_of_1": {"H#1": "-0.96 0.27 0.04"}, "changes_of_bonds_with_those_moves": {"H#1–Hf#3": -0.11, "H#1–Zr#4": 0.98, "H#1–O#7": 0.62, "H#1–O#8": 0.58, "H#1–O#9": -0.7, "H#1–O#10": -0.64}, "isotopes_in_r²SCAN": [{"change": "D in place of H at H#1", "wavenumber_cm⁻¹": 889, "shift_cm⁻¹": -329.0, "ratio_of_H's_to_D's": 1.37}], "by_method_with_96_sites_and_one_k_point_cm⁻¹": {"r²SCAN": 1200, "HSE06": 1217, "RPBE": 1198}, "methods'_range_as_%_of_their_mean": 1.5}, {"r²SCAN_wavenumber_cm⁻¹": 1066, "degeneracy": 1, "lies": "36% above the host's phonon bands", "shares_of_its_kinetic_energy": {"H#1": 0.89, "O#7": 0.04, "O#8": 0.03}, "moves_for_a_longest_of_1": {"H#1": "-0.28 -0.90 -0.32", "O#7": "-0.03 0.03 -0.03"}, "changes_of_bonds_with_those_moves": {"H#1–Hf#3": 0.16, "H#1–F#2": 0.26, "H#1–O#7": -0.57, "H#1–O#8": 0.73, "H#1–O#9": 0.66, "H#1–O#10": -0.62}, "isotopes_in_r²SCAN": [{"change": "D in place of H at H#1", "no_value": "It then mixes with other modes, or no longer counts as local."}], "by_method_with_96_sites_and_one_k_point_cm⁻¹": {"r²SCAN": 1061, "HSE06": 1073, "RPBE": 1025}, "methods'_range_as_%_of_their_mean": 4.6}], "light_atoms_in_r²SCAN": [{"atom": "H#1", "neighbours_Å": {"Hf#3": 1.967, "F#2": 2.052, "Zr#4": 2.059, "O#7": 2.201, "O#8": 2.257, "O#9": 2.349, "O#10": 2.392}, "principal_axes": [{"axis": "-0.05 -0.31 0.95", "force_constant_eV/Å²": 8.87, "own_wavenumber_cm⁻¹": 1547, "quartiles_cm⁻¹": [1560, 1560, 1560]}, {"axis": "0.97 -0.24 -0.03", "force_constant_eV/Å²": 5.26, "own_wavenumber_cm⁻¹": 1192, "quartiles_cm⁻¹": [1220, 1220, 1220]}, {"axis": "0.24 0.92 0.32", "force_constant_eV/Å²": 3.84, "own_wavenumber_cm⁻¹": 1018, "quartiles_cm⁻¹": [1070, 1070, 1070]}], "harmonic_zero_point_energy_saved_by_D_meV": 67}, {"atom": "F#2", "neighbours_Å": {"H#1": 2.052, "Hf#5": 2.131, "Zr#6": 2.153, "O#11": 2.458, "O#12": 2.493, "Zr#4": 2.534, "O#14": 2.567, "O#15": 2.613, "O#13": 2.651, "Hf#16": 2.743}, "principal_axes": [{"axis": "0.12 -0.66 -0.75", "force_constant_eV/Å²": 15.1, "own_wavenumber_cm⁻¹": 465, "quartiles_cm⁻¹": [370, 460, 530]}, {"axis": "-0.47 -0.70 0.54", "force_constant_eV/Å²": 6.91, "own_wavenumber_cm⁻¹": 315, "quartiles_cm⁻¹": [180, 240, 300]}, {"axis": "0.88 -0.29 0.39", "force_constant_eV/Å²": 5.76, "own_wavenumber_cm⁻¹": 287, "quartiles_cm⁻¹": [180, 230, 320]}]}], "bonds_by_method_with_96_sites_and_one_k_point_Å": {"H#1–Hf#3": {"r²SCAN": 1.97, "HSE06": 1.973, "RPBE": 1.966}, "F#2–H#1": {"r²SCAN": 2.053, "HSE06": 2.055, "RPBE": 2.039}}, "host_crystal": {"primitive_cell_Å": ["0.0000 5.0511 0.0000", "-0.0077 0.0000 5.0781", "5.2654 0.0000 -0.0080"], "supercell_matrices": {"144 sites": [[-2, 1, -1], [1, -2, -1], [-1, -2, 1]], "96 sites": [[0, 0, 2], [1, 2, 0], [-2, 0, 1]]}}, "run_times": ["r²SCAN relaxation, force constants and local modes, in VASP, in the small cell (97 atoms): 4,898 s on 16 vCPUs (AMD EPYC).", "r²SCAN relaxation, force constants and local modes, in VASP, in the main cell (145 atoms): 3,930 s on 32 vCPUs (AMD EPYC).", "r²SCAN relaxation and displacements, in VASP, in the small cell (97 atoms): 1,727 s on 16 vCPUs (AMD EPYC).", "HSE06 relaxation and displacements, in VASP, in the small cell (97 atoms): 8,450 s on 32 vCPUs (AMD EPYC).", "PBEsol relaxation and displacements, in VASP, in the small cell (97 atoms): 1,065 s on 16 vCPUs (AMD EPYC).", "RPBE relaxation and displacements, in VASP, in the small cell (97 atoms): 1,511 s on 16 vCPUs (AMD EPYC).", "r²SCAN single point at another spin, in VASP, in the small cell (97 atoms): 323 s on 16 vCPUs (AMD EPYC)."]}